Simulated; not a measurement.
{"reaction": "MoH2(EtCp)2 + CH3 → MoH2(cyclo[C(CH2CH2)CHCHCHCH])(EtCp) + CH4", "what": "Abstraction in the gas: CH3 takes H from C.", "abbreviations": {"EtCp": "ethylcyclopentadienyl, C7H9"}, "about": "One reaction of two uncharged molecules in the gas. The first is a precursor for atomic layer or chemical vapour deposition, a fragment of one or the product of its earlier exchanges, and the other a co-reactant, etchant, by-product or radical that it may meet. Such reactions run where doses overlap, and are only analogues of those on a surface. The reaction was listed by rule, so the same pair may react faster in another way, and its molecules may never have been made. Each is taken as a monomer, though some, such as BH3 and many of Al's, dimerise. Formulas show which atoms are joined, and no multiple bonds.", "method": {"program": "PySCF 2.15.1, in Gaussian basis sets with density fitting. Elements beyond Kr have scalar-relativistic core potentials, and lighter ones no relativity.", "search": "The learned potential OrbMol-v2 searched each molecule's shapes, conformers and spins. It sought the path from random guesses with the bonds half made, and by drawing the free molecules together, and followed each saddle down on both sides. Isomers of one complex are taken to interconvert freely.", "structures": "The lowest few forms of each molecule and the lowest path's saddles were relaxed in ωB97X-D3(BJ), in def2-TZVP with def2-SVP on C and H. So were that path's intermediates, and the reactants' complex and the deepest one where the potential binds them by over 34 kJ/mol, in one whole spin. That functional also gave the harmonic vibrations (by finite differences), the dipoles, the Mayer bond orders and the Hirshfeld charges, whose free atoms are spherical, spin-restricted Hartree–Fock ones.", "energies": "Single points on those structures in def2-TZVPD, with no counterpoise correction. ωB97M-V is the main method, and each molecule has the spin that is lowest in it. Open shells are unrestricted, and so is a singlet saddle, pair's complex or molecule with a partly filled d shell, where ωB97X-D3(BJ) finds that lower. Those states were tested for stability only in that functional, from which the others start. The d⁰ molecules of Cr, Ru and Os were tested too, unless a doubt says otherwise, but are taken as open shells only where all four functionals prefer that by 8 kJ/mol or more, since exact exchange favours it. Other singlet molecules are restricted and untested. r²SCAN has no exact exchange, and usually puts barriers too low. Spin–orbit coupling is left out, but for the levels of free O, OH and halogen atoms, which are from separate first-order PBE0 runs in our DFT code.", "thermal_terms": "Ideal gases at 1 bar, of rigid rotors with unscaled harmonic vibrations, each in one conformer. The entropy of modes under about 100 cm⁻¹ is damped by Grimme's formula. All the methods share these terms.", "rates": "Transition-state theory from the free reactants over each saddle, with Eckart's tunnelling. That is in series with their meeting, as hard spheres 5 Å across, and with the products' parting, by detailed balance with such a meeting (or for a single product, with its falling apart at kT/h). They're forward rates, in the limit of high pressure, with any complex in a steady state. An error of 10 kJ/mol changes one eightfold at 300 °C. The shared entropies' error can be tenfold too, and isn't in the spread."}, "known_errors": ["Against measurements on small molecules, ωB97M-V missed three of our five marks. Its reaction enthalpies are off by 7 kJ/mol on average (8%) in 27 cases with no transition metal, which passed, and by 20 (24%) in 14 with one, which missed. Its 16 rates of abstraction are off threefold on average, which passed. Its 12 other rates are off twentyfold, and their changes between like cases by 106%, which missed. The worst are its only two of transition metals: Ti(NMe2)4 with NH3 is ten million times too slow, for no known reason, and Fe(CO)4 with H2, which changes spin, 20,000 times too fast. Its 20 activation energies are off by 7 kJ/mol (42%), which missed. In that order CCSD(T), which lacks that Ti case, is off by 6%, 16%, elevenfold, eightfold and 21%. Four more cases have no calculated rate. Nearly all the rates are of silanes and germanes, and none is of Mo, W, Ru, Rh or Ir, nor of an exchange between centres, a silylation, an addition to an oxo or a transfer of O.", "In 47 random cases with a rate, most of them small, a separate search from other random starts gave one over ten times higher in 1 (2%), by 300,000 times, and over ten times lower in 2.", "DFT refines only the potential's lowest saddle for a stage, unless that fails. "], "molecules": {"MoH2(EtCp)2": {"spin": "singlet", "reacting_bonds": ["C–H 1.10 Å, order 0.97"], "charges_e": ["Mo +0.35", "C -0.12"], "dipole_D": 0.99, "symmetry_number": 1}, "CH3": {"spin": "doublet", "dipole_D": 0.0, "symmetry_number": 6}, "MoH2(cyclo[C(CH2CH2)CHCHCHCH])(EtCp)": {"spin": "doublet", "charges_e": ["Mo +0.35"], "dipole_D": 1.73, "symmetry_number": 1}, "CH4": {"spin": "singlet", "reacting_bonds": ["C–H 1.10 Å, order 1.00"], "dipole_D": 0.0, "symmetry_number": 12}}, "reaction_enthalpy_at_298_K_kJ_mol": {"ωB97M-V": -14.1, "PW6B95-D3(BJ)": -18.3, "PBE0-D3(BJ)": -16.8, "r²SCAN-D4": -16.0, "range": "4.2 kJ/mol, 26% of their mean size", "signs": "agree"}, "of_which_zero_point_kJ_mol": 0.1, "reaction_entropy_at_298_K_J_mol_K": -1.2, "ωB97M-V_reaction_free_energy_at_1_bar_kJ_mol": {"100 °C": -13.7, "200 °C": -13.6, "300 °C": -13.4, "400 °C": -13.2}, "paths": [{"whole_spin": "doublet", "tries": 224, "path": "The lowest found. A lower one may exist.", "stages": [{"saddle_between": "the reactants' complex and the products' complex, by descents on the potential, whose saddle is like this one", "imaginary_mode_cm-1": "1855i", "enthalpy_over_the_free_reactants_at_298_K_kJ_mol": {"ωB97M-V": 56.2, "PW6B95-D3(BJ)": 46.4, "PBE0-D3(BJ)": 42.1, "r²SCAN-D4": 42.8, "range": "14.1 kJ/mol, 30% of their mean size", "signs": "agree"}, "of_which_zero_point_kJ_mol": -3.0, "entropy_at_298_K_J_mol_K": -141.3, "parting": ["C–H 1.33 Å, order 0.52"], "forming": ["C–H 1.36 Å, order 0.54"], "charge_on_the_first_reactants_atoms_e": 0.03, "spin_on_them": 0.51, "structure_Å": "Mo 0.00 0.00 0.00; C 1.56 1.44 3.63; H 1.72 0.12 3.51; H 2.40 1.72 4.28; H 0.61 1.54 4.18; C 1.58 2.13 2.29; H 2.51 1.90 1.75; H 1.59 3.22 2.45; C 0.41 1.84 1.38; C 0.30 2.28 0.03; H 1.09 2.80 -0.52; C -1.00 1.96 -0.47; H -1.39 2.23 -1.45; C -1.70 1.30 0.59; H -2.73 0.96 0.55; C -0.83 1.22 1.73; H -1.08 0.80 2.70; C 1.32 -0.92 -3.69; H 1.26 0.12 -3.35; H 2.14 -1.01 -4.42; H 0.38 -1.17 -4.22; C 1.55 -1.85 -2.50; H 1.58 -2.90 -2.86; H 2.52 -1.65 -2.04; C 0.49 -1.77 -1.43; C -0.87 -1.37 -1.59; H -1.32 -1.01 -2.51; C -1.53 -1.57 -0.34; H -2.59 -1.40 -0.15; C -0.59 -2.09 0.60; H -0.79 -2.40 1.63; C 0.65 -2.21 -0.08; H 1.59 -2.57 0.35; H 1.42 -0.20 0.84; H 1.22 0.43 -1.06; C 1.95 -1.22 3.49; H 1.02 -1.64 3.08; H 2.81 -1.34 2.82; H 2.15 -1.50 4.53"}], "lowest_complexes_found": [{"what": "the reactants' complex", "enthalpy_over_the_free_reactants_at_298_K_kJ_mol": {"ωB97M-V": -1.5, "PW6B95-D3(BJ)": -2.8, "PBE0-D3(BJ)": -2.4, "r²SCAN-D4": -0.9, "range": "1.9 kJ/mol, of values near zero", "signs": "too near zero to tell"}, "entropy_at_298_K_J_mol_K": -101.3, "parting": ["C–H 1.10 Å, order 0.97"], "forming": ["C–H 3.38 Å, order 0.00"], "charge_on_the_first_reactants_atoms_e": 0.0, "spin_on_them": 0.04}]}], "rates": {"°C": [100, 200, 300, 400], "log10_rate_constant_cm3_per_molecule_and_s": {"ωB97M-V": [-20.5, -19.2, -18.3, -17.5], "PW6B95-D3(BJ)": [-19.2, -18.2, -17.4, -16.8], "PBE0-D3(BJ)": [-18.6, -17.7, -17.0, -16.4], "r²SCAN-D4": [-18.7, -17.8, -17.0, -16.5], "range": [1.9, 1.5, 1.3, 1.1]}, "ωB97M-V_log10_chance_per_collision": [-11.3, -10.1, -9.1, -8.4], "ωB97M-V_limited_at_300_°C_by": "a saddle", "ωB97M-V_tunnelling_factor_at_the_highest_saddle": [16.0, 4.8, 2.8, 2.1]}, "run_times": ["search over shapes, conformers and spins, with the learned potential OrbMol-v2, 2 runs (34 to 35 atoms): 283 to 705 s each on 16 vCPUs (AMD EPYC, Intel Xeon).", "ωB97X-D3(BJ) relaxations and vibrations, and single points in four functionals, in PySCF, 2 runs (34 to 35 atoms): 4,807 to 12,191 s each on 16 vCPUs (AMD EPYC).", "search over shapes, conformers and spins, with the learned potential OrbMol-v2, 2 runs (4 to 5 atoms): 9 to 13 s each on 4 vCPUs (AMD EPYC, Intel Xeon).", "ωB97X-D3(BJ) relaxations and vibrations, and single points in four functionals, in PySCF, 2 runs (4 to 5 atoms): 15 to 17 s each on 4 vCPUs (AMD EPYC).", "search for a reaction's path, with the learned potential OrbMol-v2, 2 runs (39 atoms): 2,092 to 2,147 s each on 16 vCPUs (AMD EPYC).", "ωB97X-D3(BJ) saddle search and vibrations, and single points in four functionals, in PySCF (39 atoms): 10,660 s on 16 vCPUs (AMD EPYC).", "ωB97X-D3(BJ) relaxation of a complex, its vibrations, and single points in four functionals, in PySCF (39 atoms): 13,626 s on 16 vCPUs (AMD EPYC)."]}